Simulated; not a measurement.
{"material": "C2/c Ta₂O₅(100) on P-3m1 SrMg₂Bi₂(0001)", "family": "junctions of semiconductors and insulators", "design": {"substrate": "SrMg2Bi2", "film": "Ta2O5", "fit": 1}, "method": "One abrupt interface between two stoichiometric slabs in vacuum, at 0 K, with the film strained to the substrate. Indices are on the axes of each space group's standard setting. Each crystal was relaxed beforehand in r²SCAN+rVV10 in VASP. The learned potential PET-MAD ranked its faces and endings, and with D3 chose the arrangement, and but for magnetic metals and some other magnets set the film's thinning and inner displacements and each slab's far face, which DFT holds as they are. r²SCAN+rVV10 in our DFT code (PAW, 480 eV, dipole correction) relaxed up to 6 Å on each side of the interface, and the same atoms of each slab alone, for up to three pairs of endings. The values are those of the pair with the highest work of separation less the cost of its two cuts, which is the potential's less what the bare slabs gain in DFT. Band edges are those of the unstrained bulk crystals in HSE06, plus any spin–orbit shift, lined up by the atoms' potentials in each slab's middle, and followed to the interface along any field there. The spin–orbit shifts of SrMg₂Bi₂ are HSE06's own, on that build. They're how far the whole zone's edges move, against the mean potential, when the coupling is turned on. The spin–orbit shifts of Ta₂O₅ are from r²SCAN in VASP.", "check_against_measurements": {"summary": "The valence offsets were compared with published measurements on 103 pairs, whatever face was measured, and the conduction offsets on 40, many of them derived from measured gaps. They were 0.91 and 0.93 eV off (root mean square). Half of the valence offsets were within 0.38 eV, but 19 missed by over 1 eV, and the worst by 3.9 eV. Sorted afterwards, those with a face that is said to be made neutral by a partly filled plane, or with a warning of a field, did no better than predicting no change, and those with a gap of over 6 eV were about 1.2 eV off. The work and the dipole are unchecked. About a fifth of the library was added after this comparison: most of its magnets, ordered alloys and semimetals, every crystal of over 24 atoms, and those with Pr, Nd or a noble gas.", "properties": {"valence offset": {"bar": "missed, with a mean error in a change of 0.92 eV, against a bar of 0.35 and 1.76 for predicting no change", "least_change_taken_as_resolved": "0.95 eV"}, "conduction offset": {"bar": "missed, with a mean error in a change of 0.70 eV, against a bar of 0.35 and 1.42 for predicting no change", "least_change_taken_as_resolved": "0.95 eV"}}}, "known_limit": "Our DFT code often warns that a k-mesh, which is shifted off Γ, lacks the crystal's symmetry. For 107 bulk crystals with that warning, the HSE06 gaps were within 0.1 eV of VASP's. Its effect on the slabs is untested.", "warnings": ["This is the B form of Ta₂O₅, which is made under pressure, and not the form of usual films.", "Nothing tests how far the two crystals would react in time, or whether this interface could be grown. Other faces, endings or oxygen contents can give very different values."], "caution": "Some of these results are doubtful; see the notes after them.", "substrate": {"formula": "SrMg2Bi2", "space_group": "P-3m1", "lattice_lengths_A": [4.796, 4.796, 7.939], "face": "(0001)", "cells_in_the_ending": 1, "outer_planes_before_relaxing": "Mg, Bi at 1.0 Å, Sr at 3.0 Å", "on_the_relaxed_bare_face": "each element's outermost atom lies at a depth of 0.0 Å for Mg, 0.6 Å for Bi and 2.7 Å for Sr", "hse06_gap_eV": 0.48, "r2scan_rvv10_gap_without_spin_orbit_coupling_eV": 1.14, "spin_orbit_coupling_included": true, "bare_ionisation_energy_eV": 3.39, "bare_electron_affinity_eV": 2.91}, "film": {"formula": "Ta2O5", "space_group": "C2/c", "lattice_lengths_A": [12.798, 4.838, 5.511], "face": "(100)", "cells_in_the_ending": 1, "outer_planes_before_relaxing": "O₂, Ta₂ at 0.8 Å, O₂ at 1.2 Å, O₂ at 2.5 Å", "on_the_relaxed_bare_face": "each element's outermost atom lies at a depth of 0.0 Å for O and 0.8 Å for Ta", "note": "The lattice lengths are the unstrained crystal's, and the bare levels the strained film's.", "hse06_gap_eV": 4.66, "r2scan_rvv10_gap_without_spin_orbit_coupling_eV": 3.68, "spin_orbit_coupling_included": true, "bare_ionisation_energy_eV": 8.89, "bare_electron_affinity_eV": 4.22}, "fit": "3 cells of Ta₂O₅(100) on 4 of SrMg₂Bi₂(0001), with [010] along [11-20], in 79.7 Å² and 186 atoms; the film is strained by +0.5% and −0.9% in the plane and +0.0% along its normal", "values": {"valence_offset_eV": null, "conduction_offset_eV": null, "work_of_separation_J_per_m2": 0.76, "shortest_distance_across_A": 2.04, "interface_dipole_eV": null, "alignment": null}, "standard_errors": {"valence_offset_eV": null, "conduction_offset_eV": null, "interface_dipole_eV": null}, "definitions": {"valence_offset_eV": "The film's valence edge less the substrate's.", "conduction_offset_eV": "The film's conduction edge less the substrate's.", "work_of_separation_J_per_m2": "The energy to part the interface into two relaxed slabs, with the film still strained.", "shortest_distance_across_A": "The shortest distance between an atom of the substrate and one of the film.", "interface_dipole_eV": "How far joining raises the film's levels against the substrate's, from where a common vacuum level puts them.", "standard_errors": "Rough allowances for tied endings, a field in a slab, charge in r²SCAN's bands or a semimetal's gap on the k-mesh. They aren't statistical, and leave out the method's own error."}, "search": ["the learned potential PET-MAD, with D3's dispersion, relaxed 32 placings, and has a work of separation of 0.87 J/m² for this one", "SrMg₂Bi₂ ends, before relaxing and in one cell of its face, in Mg, Bi at 1.0 Å, Sr at 3.0 Å", "Ta₂O₅ ends, before relaxing and in one cell of its face, in O₂, Ta₂ at 0.8 Å, O₂ at 1.2 Å, O₂ at 2.5 Å"], "other_endings": [], "bonding": "shortest distance across 2.04 Å (O–Mg, the film's atom first); contacts within 1.17 times their covalent radii and 0.7 Å of both atoms' shortest: O–Mg 6.3 per nm² at 2.04–2.15 Å, Ta–Bi 2.5 per nm² at 3.36–3.57 Å", "structure": {"cell_A": [[4.796, 0.0, 0.0], [0.0, 16.613, 0.0], [0.0, 0.0, 56.0]], "symbols": "Mg Bi Sr Bi Mg Mg Bi Sr Bi Mg Mg Bi Sr Bi Mg Mg Bi Sr Bi Mg Mg Bi Sr Bi Mg Mg Bi Sr Bi Mg Mg Bi Sr Bi Mg Mg Bi Sr Bi Mg Mg Bi Sr Bi Mg Mg Bi Sr Bi Mg Mg Bi Sr Bi Mg Mg Bi Sr Bi Mg O O Ta Ta O O O O O O Ta Ta O O O O Ta Ta O O O O O O Ta Ta O O O O Ta Ta O O O O O O Ta Ta O O O O Ta Ta O O O O O O Ta Ta O O O O Ta Ta O O O O O O Ta Ta O O O O Ta Ta O O O O O O Ta Ta O O O O Ta Ta O O O O O O Ta Ta O O O O Ta Ta O O O O O O Ta Ta O O O O Ta Ta O O O O O O Ta Ta O O", "substrate_atoms": 60, "positions_from_the_learned_potential_A": [[2.4, 1.39, 7.43], [4.8, 2.77, 8.0], [0.0, 0.0, 10.13], [2.4, 1.38, 12.16], [4.8, 2.77, 13.12], [2.4, 1.38, 15.11], [4.8, 2.77, 16.07], [0.0, 0.0, 18.08], [2.4, 1.38, 20.09], [4.8, 2.77, 21.06], [2.4, 1.38, 23.05], [4.8, 2.77, 24.01], [4.71, 16.56, 26.18], [2.1, 1.43, 28.07], [4.21, 3.18, 28.93], [4.79, 5.54, 7.43], [2.4, 6.92, 8.0], [2.4, 4.16, 10.13], [4.8, 5.54, 12.16], [2.4, 6.92, 13.12], [4.8, 5.54, 15.11], [2.4, 6.92, 16.07], [2.4, 4.15, 18.08], [4.8, 5.54, 20.09], [2.4, 6.92, 21.06], [4.8, 5.54, 23.05], [2.4, 6.92, 24.01], [2.43, 4.15, 26.0], [0.21, 5.65, 27.84], [2.68, 7.0, 28.94], [2.4, 9.69, 7.43], [4.8, 11.08, 8.0], [0.0, 8.31, 10.13], [2.4, 9.69, 12.16], [4.8, 11.08, 13.12], [2.4, 9.69, 15.11], [4.8, 11.08, 16.07], [-0.0, 8.31, 18.08], [2.4, 9.69, 20.09], [4.8, 11.08, 21.06], [2.4, 9.69, 23.05], [4.8, 11.08, 24.01], [4.67, 8.41, 26.1], [2.08, 9.76, 28.17], [4.46, 10.8, 29.49], [4.79, 13.85, 7.43], [2.4, 15.23, 8.0], [2.4, 12.46, 10.13], [4.8, 13.84, 12.16], [2.4, 15.23, 13.12], [4.8, 13.84, 15.11], [2.4, 15.23, 16.07], [2.4, 12.46, 18.08], [4.8, 13.84, 20.09], [2.4, 15.23, 21.06], [4.8, 13.84, 23.05], [2.4, 15.23, 24.01], [2.54, 12.43, 26.14], [0.31, 13.61, 28.23], [2.75, 15.04, 28.93], [3.65, 4.15, 48.57], [3.37, 6.92, 48.57], [4.57, 5.65, 47.75], [2.44, 8.42, 47.75], [0.97, 7.18, 47.73], [1.25, 4.41, 47.72], [3.04, 8.33, 45.96], [3.98, 5.56, 45.96], [1.39, 6.45, 44.63], [0.84, 9.22, 44.63], [2.33, 7.97, 44.23], [4.69, 5.2, 44.23], [3.17, 4.24, 43.4], [3.86, 7.01, 43.4], [1.46, 8.09, 42.32], [0.77, 5.32, 42.32], [2.28, 4.37, 41.49], [4.74, 7.14, 41.49], [3.25, 5.87, 41.1], [3.77, 8.64, 41.1], [0.67, 6.75, 39.76], [1.56, 3.98, 39.76], [3.77, 4.86, 38.43], [3.25, 7.63, 38.43], [4.74, 6.37, 38.03], [2.29, 9.14, 38.03], [0.77, 8.18, 37.21], [1.46, 5.41, 37.21], [3.86, 6.49, 36.09], [3.16, 9.26, 36.09], [4.71, 8.32, 35.34], [2.32, 5.54, 35.32], [0.85, 4.29, 34.87], [1.39, 7.06, 34.87], [3.06, 5.2, 33.52], [3.98, 7.92, 33.56], [1.39, 8.91, 31.9], [0.93, 6.2, 31.83], [2.45, 5.03, 31.79], [4.62, 7.8, 31.83], [3.29, 6.63, 30.88], [3.72, 3.75, 30.88], [3.65, 15.23, 48.57], [3.37, 1.38, 48.57], [4.57, 0.11, 47.75], [2.44, 2.88, 47.75], [0.97, 1.64, 47.73], [1.25, 15.49, 47.72], [3.04, 2.79, 45.96], [3.98, 0.02, 45.96], [1.39, 0.91, 44.63], [0.84, 3.68, 44.63], [2.33, 2.43, 44.23], [4.69, 16.28, 44.23], [3.17, 15.31, 43.4], [3.86, 1.47, 43.4], [1.46, 2.56, 42.32], [0.77, 16.4, 42.32], [2.28, 15.45, 41.49], [4.74, 1.6, 41.49], [3.25, 0.34, 41.1], [3.77, 3.11, 41.1], [0.67, 1.21, 39.76], [1.56, 15.06, 39.76], [3.77, 15.94, 38.43], [3.25, 2.09, 38.43], [4.74, 0.83, 38.03], [2.29, 3.6, 38.03], [0.77, 2.64, 37.21], [1.46, 16.49, 37.21], [3.85, 0.97, 36.12], [3.17, 3.74, 36.11], [4.72, 2.78, 35.37], [2.31, 16.61, 35.37], [0.85, 15.35, 34.87], [1.37, 1.51, 34.88], [3.15, 16.19, 33.66], [3.88, 2.46, 33.64], [1.3, 3.51, 31.9], [1.01, 0.82, 32.14], [2.41, 16.18, 31.97], [4.6, 2.28, 31.96], [3.43, 1.0, 31.15], [3.4, 14.87, 30.88], [3.65, 9.69, 48.57], [3.37, 12.46, 48.57], [4.57, 11.19, 47.75], [2.44, 13.96, 47.75], [0.97, 12.72, 47.73], [1.25, 9.95, 47.72], [3.04, 13.87, 45.96], [3.98, 11.1, 45.96], [1.39, 11.99, 44.63], [0.84, 14.75, 44.63], [2.33, 13.51, 44.23], [4.69, 10.74, 44.23], [3.17, 9.78, 43.4], [3.86, 12.54, 43.4], [1.46, 13.63, 42.32], [0.77, 10.86, 42.32], [2.28, 9.91, 41.49], [4.74, 12.68, 41.49], [3.25, 11.41, 41.1], [3.77, 14.18, 41.1], [0.67, 12.29, 39.76], [1.56, 9.52, 39.76], [3.77, 10.4, 38.43], [3.25, 13.17, 38.43], [4.74, 11.91, 38.03], [2.29, 14.67, 38.03], [0.77, 13.72, 37.21], [1.46, 10.95, 37.21], [3.86, 12.03, 36.07], [3.18, 14.79, 36.09], [4.68, 13.83, 35.25], [2.32, 11.09, 35.32], [0.83, 9.83, 34.87], [1.39, 12.6, 34.87], [3.01, 10.72, 33.53], [4.03, 13.46, 33.43], [1.11, 14.74, 31.9], [1.0, 11.85, 31.77], [2.39, 10.56, 31.78], [4.59, 13.41, 31.62], [3.44, 11.96, 30.87], [3.86, 9.39, 31.0]], "relaxed_positions_A": [[2.4, 1.39, 7.43], [4.8, 2.77, 8.0], [0.0, 0.0, 10.13], [2.4, 1.38, 12.16], [4.8, 2.77, 13.12], [2.4, 1.38, 15.11], [4.8, 2.77, 16.07], [0.0, 0.0, 18.08], [2.4, 1.38, 20.09], [4.8, 2.77, 21.06], [2.4, 1.38, 23.05], [4.8, 2.77, 24.01], [4.71, 16.58, 26.1], [1.78, 1.41, 28.44], [4.09, 3.12, 28.94], [4.79, 5.54, 7.43], [2.4, 6.92, 8.0], [2.4, 4.16, 10.13], [4.8, 5.54, 12.16], [2.4, 6.92, 13.12], [4.8, 5.54, 15.11], [2.4, 6.92, 16.07], [2.4, 4.15, 18.08], [4.8, 5.54, 20.09], [2.4, 6.92, 21.06], [4.8, 5.54, 23.05], [2.4, 6.92, 24.01], [2.41, 4.15, 25.99], [0.24, 5.64, 27.96], [2.67, 7.0, 28.95], [2.4, 9.69, 7.43], [4.8, 11.08, 8.0], [0.0, 8.31, 10.13], [2.4, 9.69, 12.16], [4.8, 11.08, 13.12], [2.4, 9.69, 15.11], [4.8, 11.08, 16.07], [0.0, 8.31, 18.08], [2.4, 9.69, 20.09], [4.8, 11.08, 21.06], [2.4, 9.69, 23.05], [4.8, 11.08, 24.01], [4.71, 8.37, 26.06], [2.08, 9.76, 28.22], [4.47, 10.84, 29.44], [4.79, 13.85, 7.43], [2.4, 15.23, 8.0], [2.4, 12.46, 10.13], [4.8, 13.84, 12.16], [2.4, 15.23, 13.12], [4.8, 13.84, 15.11], [2.4, 15.23, 16.07], [2.4, 12.46, 18.08], [4.8, 13.84, 20.09], [2.4, 15.23, 21.06], [4.8, 13.84, 23.05], [2.4, 15.23, 24.01], [2.51, 12.41, 26.08], [0.28, 13.63, 28.21], [2.69, 15.05, 28.92], [3.66, 4.15, 48.54], [3.38, 6.92, 48.54], [4.59, 5.65, 47.72], [2.46, 8.42, 47.72], [0.98, 7.18, 47.7], [1.26, 4.41, 47.69], [3.06, 8.33, 45.93], [3.99, 5.56, 45.92], [1.4, 6.44, 44.59], [0.85, 9.21, 44.6], [2.35, 7.97, 44.2], [4.71, 5.2, 44.2], [3.18, 4.23, 43.37], [3.87, 7.0, 43.37], [1.47, 8.09, 42.28], [0.78, 5.32, 42.28], [2.3, 4.37, 41.45], [4.75, 7.13, 41.45], [3.27, 5.87, 41.06], [3.79, 8.64, 41.06], [0.69, 6.75, 39.73], [1.57, 3.98, 39.73], [3.79, 4.86, 38.39], [3.27, 7.63, 38.39], [4.75, 6.36, 38.0], [2.3, 9.13, 38.0], [0.78, 8.18, 37.17], [1.47, 5.41, 37.17], [3.87, 6.48, 36.08], [3.17, 9.24, 36.07], [4.71, 8.28, 35.28], [2.35, 5.51, 35.27], [0.88, 4.26, 34.85], [1.4, 7.03, 34.86], [3.1, 5.22, 33.5], [3.99, 7.94, 33.52], [1.43, 8.92, 31.89], [0.95, 6.23, 31.84], [2.47, 5.06, 31.75], [4.65, 7.81, 31.79], [3.3, 6.68, 30.86], [3.72, 3.77, 30.87], [3.66, 15.22, 48.54], [3.38, 1.38, 48.54], [4.59, 0.11, 47.72], [2.46, 2.88, 47.72], [0.98, 1.64, 47.7], [1.26, 15.48, 47.69], [3.06, 2.79, 45.93], [3.99, 0.02, 45.92], [1.4, 0.91, 44.59], [0.85, 3.67, 44.6], [2.35, 2.43, 44.2], [4.71, 16.27, 44.2], [3.18, 15.31, 43.37], [3.87, 1.46, 43.37], [1.47, 2.55, 42.28], [0.78, 16.4, 42.28], [2.3, 15.44, 41.45], [4.75, 1.6, 41.45], [3.27, 0.33, 41.06], [3.79, 3.1, 41.06], [0.69, 1.21, 39.73], [1.57, 15.06, 39.73], [3.79, 15.93, 38.39], [3.27, 2.09, 38.39], [4.75, 0.83, 38.0], [2.3, 3.6, 38.0], [0.78, 2.64, 37.17], [1.47, 16.48, 37.17], [3.86, 0.95, 36.09], [3.19, 3.72, 36.09], [4.72, 2.74, 35.3], [2.33, 16.56, 35.3], [0.86, 15.33, 34.84], [1.39, 1.48, 34.87], [3.16, 16.17, 33.6], [3.92, 2.47, 33.57], [1.33, 3.57, 31.94], [1.1, 0.88, 32.19], [2.45, 16.22, 31.88], [4.68, 2.3, 31.87], [3.54, 0.97, 31.11], [3.4, 14.83, 30.84], [3.66, 9.69, 48.54], [3.38, 12.46, 48.54], [4.59, 11.19, 47.72], [2.46, 13.95, 47.72], [0.98, 12.72, 47.7], [1.26, 9.95, 47.69], [3.06, 13.86, 45.93], [3.99, 11.09, 45.92], [1.4, 11.98, 44.59], [0.85, 14.75, 44.6], [2.35, 13.51, 44.2], [4.71, 10.74, 44.2], [3.18, 9.77, 43.37], [3.87, 12.54, 43.37], [1.47, 13.63, 42.28], [0.78, 10.86, 42.28], [2.3, 9.9, 41.45], [4.75, 12.67, 41.45], [3.27, 11.41, 41.06], [3.79, 14.18, 41.06], [0.69, 12.28, 39.73], [1.57, 9.52, 39.73], [3.79, 10.39, 38.39], [3.27, 13.16, 38.39], [4.75, 11.9, 38.0], [2.3, 14.67, 38.0], [0.78, 13.72, 37.17], [1.47, 10.95, 37.17], [3.87, 12.02, 36.05], [3.19, 14.77, 36.07], [4.68, 13.79, 35.17], [2.34, 11.05, 35.24], [0.84, 9.81, 34.86], [1.4, 12.58, 34.85], [3.01, 10.72, 33.48], [4.05, 13.46, 33.39], [1.11, 14.78, 31.84], [1.02, 11.86, 31.67], [2.41, 10.56, 31.68], [4.63, 13.43, 31.52], [3.45, 11.99, 30.83], [3.92, 9.43, 30.97]], "largest_force_eV_per_A": 0.062}, "notes_on_the_results": {"warnings": ["The slab of Ta₂O₅ carries a field. The values are less sure for that.", "The comparison with measurements had no search of the whole zone, and took every spin–orbit shift from r²SCAN, so it doesn't test how the edges of SrMg₂Bi₂ are found here."], "why_null": "Values of valence_offset_eV, conduction_offset_eV, interface_dipole_eV and alignment that aren't known to be sound are left out."}, "run_times": ["structure search with the learned potential PET-MAD and D3 (186 atoms): 408 s on 16 vCPUs (AMD EPYC).", "r²SCAN+rVV10 potentials and edges of a bulk crystal in our DFT code, 2 runs (5 to 14 atoms): 5 to 9 s each on 16 vCPUs (AMD EPYC, Intel Xeon).", "HSE06 band edges of a bulk crystal in our DFT code, 2 runs (5 to 14 atoms): 10 s each on 16 vCPUs (AMD EPYC).", "r²SCAN+rVV10 relaxation of a slab in our DFT code, 3 runs (60 to 186 atoms): 101 to 985 s each on 16 vCPUs (AMD EPYC).", "r²SCAN+rVV10 single point of a slab in our DFT code, 3 runs (60 to 186 atoms): 50 to 677 s each on 16 vCPUs (AMD EPYC).", "HSE06 band edges of SrMg₂Bi₂, at listed points and over the zone, in our DFT code (5 atoms): 22 s on 16 vCPUs (Intel Xeon).", "HSE06 band edges of SrMg₂Bi₂ over the zone, without and with spin–orbit coupling, each started from r²SCAN, in our DFT code (5 atoms): 219 s on 16 vCPUs (Intel Xeon).", "HSE06 band edges of Ta₂O₅, at listed points and over the zone, in our DFT code (14 atoms): 20 s on 16 vCPUs (AMD EPYC)."]}